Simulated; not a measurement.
{"formula": "Fr2AgGaCl6", "space_group": "Fm-3m", "property": "effective masses", "method": {"name": "r²SCAN+rVV10 without spin–orbit coupling or phonons, as the bare bands' conductivity masses, averaged over each edge's carriers at 300 K", "program": "The DFT code and BoltzTraP2 26.3.1", "known_error": "In our tests against HSE06 with spin–orbit coupling, r²SCAN's mean masses were 8% off for the electrons of 12 semiconductors and 13% off for the holes of nine, which were mostly too light."}, "notes": ["The distance to the next band is the least at one k-point, among the states within 0.1 eV of the edge.", "Spin–orbit coupling splits a degenerate valence top, and in our tests on nine cubic crystals made the holes' density-of-states mass 1.8 times lighter.", "The remaining notes are on the crystal's structure and ground state.", "Nearly all the compounds of Fr from which the hull is built are copies of like elements' compounds, so a missing competing phase is likelier than usual.", "r²SCAN+rVV10 puts Cu's and Ag's filled d levels too high, so such a compound's gap is typically 1 to 2 eV too narrow, and can close."], "structure": {"cell": {"a": 10.258}, "sites": [["Fr", "8c", 0.25, 0.25, 0.25], ["Ag", "4a", 0, 0, 0], ["Ga", "4b", 0.5, 0.5, 0.5], ["Cl", "24e", 0.2665, 0, 0]], "relaxed_in": "r²SCAN+rVV10", "starting_structure": "a guess, made by putting other elements into another crystal's structure, with its cell estimated from like compounds, by learned potentials and a fit to DFT's volumes"}, "values": {"electron_mass_mₑ": 0.3, "electron_density_of_states_mass_mₑ": 0.29, "effective_density_of_conduction_states_at_300_K_per_cm3": 4e+18, "conduction_bottom_at": "Γ", "distance_to_the_next_conduction_band_eV": 4.32, "hole_mass_mₑ": 0.93, "hole_density_of_states_mass_mₑ": 5.6, "effective_density_of_valence_states_at_300_K_per_cm3": 3.3e+20, "valence_top_at": "Γ", "distance_to_the_next_valence_band_eV": 0.0}, "ground_state": {"method": "r²SCAN+rVV10", "program": "dft", "energy_above_hull_meV_per_atom": 18, "magnetic_order": "none"}, "notes_on_the_results": {"notes": ["Two bands meet at the valence top, to within 5 meV."]}, "run_times": {"this_property": ["r²SCAN+rVV10 single point with band energies, 3 runs (10 atoms, 4×4×4 k-mesh): from 22 s (bands at 1 k-point) to 55 s (bands at 47 k-points) on 4 vCPUs (Intel Xeon), summing to 1.8 min.", "r²SCAN+rVV10 single point with band energies, 4 runs (10 atoms, 4×4×4 k-mesh): from 13 s (bands at 158 k-points) to 24 s (bands at 320 k-points) on 16 vCPUs (Intel Xeon), summing to 75 s.", "BoltzTraP2, band interpolation and Boltzmann transport (10 atoms, 3 bands, 277 irreducible k-points): 6 s on 4 vCPUs (Intel Xeon).", "Together these used 28 vCPU-minutes."]}}